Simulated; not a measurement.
{"subject": "a clean grain boundary", "material": "MoP (WC type)", "boundary": "(22-43) twin boundary", "method": "Plane-wave PAW DFT in our DFT code, at 0 K, without vibrations or spin–orbit coupling. The cell is a periodic bicrystal of 84 atoms, with two equivalent boundaries about 14 Å apart. r²SCAN relaxed its atoms (to 0.01 eV/Å, from a shaken start in place of the program's test for saddles) and its third vector, with the other two held at r²SCAN's bulk lattice. The boundary's energy is the bicrystal's excess over the perfect crystal, on the same k-points in the plane. The work of separation is the energy to part one boundary into two faces in the same repeat, so it has no plastic work and no larger reconstruction. The faces are as the cut leaves them, and may keep part of the boundary. r²SCAN relaxed the faces on a coarser mesh, and their energy is on the bicrystal's. The values in PBEsol and RPBE are single points on r²SCAN's structures, scaled evenly to each method's own bulk volume. The bicrystal's mesh has 78 k-points, a Gaussian smearing of 0.15 eV is extrapolated to none, and the smooth cutoff's middle is 450 eV in r²SCAN, 450 eV in PBEsol and 450 eV in RPBE. The search for lower electronic states was on for these energies.", "search": "Potentials only proposed the structures. 1,705 trials, many with annealing, varied the grains' slide and the boundary's number of atoms, in repeats of up to 2 coincidence cells, at the crystal's own composition. Most ran on the learned potential NEP89, and the learned potential PET-MAD ranked the best. The first two searches, which were independent, ended on the same energy. r²SCAN relaxed 6 candidates, and this is the lowest that ended soundly, or the simplest within 0.003 J/m² plus 0.7% of it. The cut is the weakest that the potential found among 71 flat and wavy ones.", "lab_check": "Our energies of conducting compounds' boundaries have no lab check, as we found no usable measurement.", "our_tests": "These are of samples from all our crystals. Of 62 boundaries searched again, about three times as long and from other seeds, 4 fell by 3 to 5% in energy and no other by over 1%. In 30, grains 1.7 times as thick changed the energy by 1.3% on average (at most 6.5%), and the excess volume by 0.03 Å (10% of its mean). Relaxing 13 again, with no symmetry and the program's own tolerances and test for saddles, left 12 within 0.5%, while one grain of the other transformed. On six, VASP's r²SCAN was within 3% of our DFT code's in the work of separation, and in the energy within 4%, or 0.003 J/m² for a twin of 0.02.", "doubts": ["Its work of separation is an upper bound, as a larger repeat or a further search may find a weaker cut."], "geometry": {"relation": "The upper grain is the lower one turned by 180° about the boundary's normal.", "disorientation_deg": 93, "lower_grain's_directions": {"x": "[1-100]", "y": "[11-2-4]"}, "r²SCAN_lattice_constants_A": [3.235, 3.235, 3.181], "in_series": ["twins by 180° on planes through [1-100], at 106° (twice the plane's angle to (0001))", "twins by 180° about the boundary's normal"]}, "boundary_energy_J_m2": {"r²SCAN": 1.946, "PBEsol": 1.928, "RPBE": 1.739}, "work_of_separation_J_m2": {"r²SCAN": 2.71, "PBEsol": 3.19, "RPBE": 2.26}, "agreement": "The methods agree on the sign of the boundary's energy, and span 11% of r²SCAN's value. The methods agree on the sign of the work of separation, and span 34% of r²SCAN's value.", "r²SCAN_plain_faces": {"about": "r²SCAN relaxed the perfect crystal's slab, 14 Å thick or more and in its smallest repeat, at the flat cut on this plane that the potential found weakest. Where the grains' planes differ, it's the mean of their two slabs. The work to those faces is the work of that cleaving less the boundary's energy.", "work_of_cleaving_the_perfect_crystal_J_m2": 4.65, "work_of_separation_to_those_faces_J_m2": 2.71}, "r²SCAN_form": {"about": "A bond joins unlike atoms within 3.07 Å, so any between like atoms go uncounted. An atom is disturbed if its nearest shells, of twelve or more atoms, lie, as a root mean square, over a tenth of the shortest bond from their places in either grain. A hole's radius is the distance from its middle to the nearest nucleus. Counts are for one boundary.", "excess_volume_A3_per_A2": 0.28, "repeat_in_coincidence_cells": 1, "repeat's_area_A2": 44.8, "the_boundary's_plane_is": "no mirror or glide plane", "disturbed_atoms_per_nm2": 35.7, "net_bonds_missing_per_nm2": 8.9, "bonds_cut_in_separation_per_nm2": 15.6, "shortest_distances_A": {"bicrystal": {"Mo–Mo": 2.73, "Mo–P": 2.36, "P–P": 2.42}, "bulk": {"Mo–Mo": 3.18, "Mo–P": 2.45, "P–P": 3.18}}, "roomiest_hole's_radius_A": {"bicrystal": 2.27, "bulk": 2.03}}, "r²SCAN_sites": {"about": "The 12 most disturbed of the boundary's unlike sites, and then the bulk's.", "columns": ["element", "height_over_the_boundary_A", "in_each_repeat", "bonds", "shortest_bond_A", "mean_bond_A", "voronoi_volume_A3", "bader_charge_e"], "rows": [["P", -0.38, 1, 5, 2.36, 2.4, 13.9, -0.7], ["Mo", 0.54, 1, 5, 2.38, 2.45, 15.7, 0.69], ["Mo", -0.66, 1, 6, 2.36, 2.51, 14.6, 0.78], ["Mo", 1.01, 1, 5, 2.39, 2.47, 16.4, 0.79], ["Mo", -1.26, 1, 5, 2.38, 2.43, 15.3, 0.74], ["P", -0.68, 1, 5, 2.44, 2.53, 17.5, -0.8], ["P", 0.66, 1, 6, 2.39, 2.54, 15.2, -0.73], ["P", 1.35, 1, 5, 2.41, 2.47, 15.8, -0.74], ["P", -1.57, 1, 6, 2.41, 2.44, 13.5, -0.79], ["Mo", -1.72, 1, 6, 2.37, 2.49, 15.1, 0.8], ["Mo", 1.8, 1, 6, 2.37, 2.46, 14.4, 0.78], ["P", 1.96, 1, 6, 2.39, 2.51, 15.0, -0.79], ["Mo", "bulk", null, 6, 2.45, 2.45, 14.4, 0.81], ["P", "bulk", null, 6, 2.45, 2.45, 14.4, -0.81]]}, "r²SCAN_other_forms": [{"repeat_in_coincidence_cells": 2, "boundary_energy_J_m2": 2.014, "excess_volume_A3_per_A2": 0.28}, {"repeat_in_coincidence_cells": 1, "boundary_energy_J_m2": 2.063, "excess_volume_A3_per_A2": 0.38}], "r²SCAN_structure": {"about": "The relaxed bicrystal, in Cartesian Å. One boundary lies at z = 13.79, and the other at about 0.", "cell": [[5.604, 0.0, 0.0], [2.802, 8.002, 0.0], [0.0, 0.0, 27.57]], "atoms": ["Mo 6.43 6.03 0.54", "P 2.57 0.33 0.66", "Mo 3.64 2.43 1.01", "P 2.64 4.59 1.35", "Mo 3.63 7.00 1.80", "P 5.47 1.18 1.96", "Mo 6.42 3.38 2.36", "P 5.47 5.64 2.69", "Mo 6.41 7.89 3.00", "P 2.68 2.14 3.26", "Mo 3.60 4.38 3.61", "P 2.66 6.62 4.00", "Mo 0.80 0.86 4.28", "P 5.48 3.10 4.57", "Mo 6.41 5.34 4.92", "P 5.48 7.59 5.23", "Mo 3.61 1.84 5.54", "P 2.68 4.08 5.86", "Mo 3.61 6.33 6.22", "P 5.48 0.58 6.51", "Mo 6.42 2.82 6.83", "P 5.49 5.06 7.18", "Mo 6.41 7.31 7.48", "P 2.68 1.55 7.78", "Mo 3.61 3.80 8.12", "P 2.68 6.04 8.47", "Mo 0.81 0.30 8.76", "P 5.47 2.57 9.07", "Mo 6.40 4.80 9.44", "P 5.47 7.03 9.75", "Mo 3.60 1.28 10.04", "P 2.67 3.54 10.35", "Mo 3.62 5.77 10.73", "P 8.25 7.97 10.97", "Mo 0.80 2.26 11.30", "P 5.51 4.54 11.79", "Mo 6.44 6.71 12.06", "P 2.63 0.93 12.21", "Mo 3.60 3.21 12.52", "P 2.69 5.39 13.11", "Mo 3.56 7.68 13.12", "P 5.32 1.78 13.41", "Mo 1.98 1.97 14.33", "P 5.84 7.68 14.44", "Mo 4.76 5.57 14.79", "P 5.76 3.41 15.14", "Mo 4.78 1.00 15.58", "P 2.93 6.82 15.75", "Mo 1.98 4.62 16.15", "P 2.94 2.36 16.47", "Mo 2.00 0.11 16.78", "P 5.73 5.86 17.05", "Mo 4.80 3.62 17.39", "P 5.75 1.38 17.78", "Mo 7.60 7.14 18.06", "P 2.92 4.90 18.36", "Mo 2.00 2.66 18.70", "P 2.93 0.41 19.02", "Mo 4.80 6.16 19.32", "P 5.72 3.92 19.65", "Mo 4.79 1.67 20.00", "P 2.93 7.43 20.30", "Mo 1.99 5.18 20.62", "P 2.92 2.94 20.96", "Mo 1.99 0.69 21.27", "P 5.73 6.45 21.57", "Mo 4.80 4.21 21.90", "P 5.72 1.96 22.26", "Mo 7.60 7.70 22.55", "P 2.93 5.43 22.85", "Mo 2.00 3.20 23.22", "P 2.93 0.98 23.53", "Mo 4.80 6.73 23.83", "P 5.73 4.47 24.14", "Mo 4.79 2.23 24.51", "P 0.16 0.03 24.76", "Mo 7.60 5.74 25.09", "P 2.90 3.46 25.57", "Mo 1.97 1.30 25.85", "P 5.78 7.07 26.00", "Mo 4.80 4.79 26.31", "P 5.71 2.61 26.89", "Mo 4.85 0.32 26.91", "P 3.09 6.22 27.19"]}, "notes_on_the_results": {"doubts": ["In r²SCAN, PBEsol and RPBE the cleaved cell is spin-polarised."]}, "run_times": ["search for the boundary's low forms, on the learned potential NEP89 (in LAMMPS) and the learned potential PET-MAD, 2 runs: 773 to 862 s each on 16 vCPUs (Intel Xeon).", "r²SCAN relaxation of the bulk, in our DFT code (2 atoms): 25 s on 16 vCPUs (AMD EPYC).", "r²SCAN relaxation of one form of the boundary, with single points of it and of the perfect crystal, in our DFT code, 4 runs (76 to 84 atoms): 269 to 468 s each on 16 vCPUs (AMD EPYC, Intel Xeon).", "r²SCAN relaxation of one form of the boundary, with single points of it and of the perfect crystal, in our DFT code (148 atoms): 574 s on 32 vCPUs (Intel Xeon).", "r²SCAN relaxation of one form of the boundary, with single points of it and of the perfect crystal, in our DFT code (144 atoms): 29 s on one H100.", "r²SCAN single points of the bicrystal and the perfect crystal, in our DFT code (84 atoms): 1,448 s on 16 vCPUs (Intel Xeon).", "search for the weakest cut, on the learned potential PET-MAD (84 atoms): 111 s on 16 vCPUs (AMD EPYC).", "r²SCAN relaxation and single point of the cleaved cell, in our DFT code (84 atoms): 7,397 s on 16 vCPUs (Intel Xeon).", "PBEsol relaxation of the bulk, in our DFT code (2 atoms): 21 s on 16 vCPUs (AMD EPYC).", "PBEsol single points of the bicrystal and the perfect crystal, in our DFT code (84 atoms): 28 s on one H100.", "PBEsol single point of the cleaved cell, in our DFT code (84 atoms): 44 s on one H100.", "RPBE relaxation of the bulk, in our DFT code (2 atoms): 25 s on 16 vCPUs (AMD EPYC).", "RPBE single points of the bicrystal and the perfect crystal, in our DFT code (84 atoms): 24 s on one H100.", "RPBE single point of the cleaved cell, in our DFT code (84 atoms): 68 s on one H100.", "r²SCAN single points of the bicrystal and the perfect crystal, in our DFT code, 2 runs (76 to 148 atoms): 48 to 80 s each on one H100.", "search for the perfect crystal's weakest flat cut, on the learned potential PET-MAD (44 atoms): 34 s on 8 vCPUs (AMD EPYC).", "r²SCAN relaxation and single point of the cleaved cell, in our DFT code (44 atoms): 84 s on one H100."]}